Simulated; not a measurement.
{"formula": "BaAu5Ga2", "space_group": "Pnma", "property": "orbital make-up of the electronic states", "method": {"name": "r²SCAN, with Löwdin's projections of the states", "program": "our DFT code", "known_error": "In our tests on 61 crystals, our DFT code and VASP agreed within 0.05 eV on a centre and 1 point on a share nine times in ten, but another choice of orbitals often changes a share by 10 to 60% of itself, and typically moves a centre by 0.1 eV, or by 0.3 for an early metal's d and 0.7 for a metal's p."}, "notes": ["Our DFT code projects the states on free atoms' orbitals, made orthogonal by Löwdin's method, and our own script averages over energy, so counts and shares are approximate.", "A shell's centre is the mean energy of the middle 80% of its filled states, over all its element's atoms, and its marks are the means around their 10% and 90% points. Its count includes its share of the bonds, so a formally empty shell has one too.", "Energies are from the Fermi level, and states are counted down to −12 eV, or −17 for Ba 5p, Ga 4s and Ga 4p. A shell may have gaps between its marks, so its centre is a mean and needn't be a level. Weight in a distant band can pull a mark far out, and the centre too.", "Densities of states are of both spins, and are converged to about 5%, except beside narrow peaks and in dips. Those at the Fermi level are averaged over about 0.1 eV, so beside a steep edge they take in its tail.", "The rest of the states lies in shells that aren't named, such as most elements' outer s, or in no orbital, as between the atoms. Most metals' empty p shells aren't projected on, so their neighbours' counts and shares take in part of that weight.", "The empty d shell of Ba is projected on for the shares, and not for the counts.", "The d shell of Ba is wide enough to take in part of the neighbours' states, so its weight at the Fermi level can be too high.", "These states are calculated without spin–orbit coupling, which would split Au 5d and Ba 5p."], "structure": {"cell": {"a": 9.086, "b": 7.198, "c": 10.142}, "sites": [["Ba", "4c", 0.2466, 0.25, 0.1246], ["Au", "4c", 0.2008, 0.25, 0.7322], ["Au", "8d", 0.0586, 0.5433, 0.3649], ["Au", "8d", 0.1053, 0.5554, 0.8966], ["Ga", "4c", 0.1495, 0.25, 0.4776], ["Ga", "4c", 0.4504, 0.25, 0.6229]], "relaxed_in": "r²SCAN", "starting_structure": "a guess, made by putting other elements into another crystal's structure, and relaxing or resizing it with learned potentials"}, "values": {"filled_shells": {"Ba 5p": {"electrons_per_atom": 6.0, "centre_eV": -13.67, "lower_mark_eV": -13.7, "upper_mark_eV": -13.0}, "Au 5d": {"electrons_per_atom": 9.7, "centre_eV": -4.68, "lower_mark_eV": -6.1, "upper_mark_eV": -3.2}, "Ga 4s": {"electrons_per_atom": 1.4, "centre_eV": -6.83, "lower_mark_eV": -9.5, "upper_mark_eV": -1.4}, "Ga 4p": {"electrons_per_atom": 2.6, "centre_eV": -3.76, "lower_mark_eV": -7.3, "upper_mark_eV": -0.5}}, "states_at_the_fermi_level_per_eV_per_atom": 0.31, "mean_states_per_eV_per_atom_in_ranges_from_the_fermi_level": {"−1.5 to 0 eV": 0.31, "−0.3 to 0 eV": 0.34, "0 to 0.3 eV": 0.31, "0 to 1.5 eV": 0.32}, "shares_at_the_fermi_level_percent": {"Ga 4p": 39, "Au 5d": 15, "Ba 5d": 15, "Ga 4s": 6, "the rest": 26}, "states_at_the_fermi_level_per_eV_per_atom_of_its_element": {"Ba 5d": 0.37, "Au 5d": 0.074, "Ga 4s": 0.071, "Ga 4p": 0.49}}, "ground_state": {"method": "r²SCAN", "program": "our DFT code", "energy_above_hull_meV_per_atom": 0, "magnetic_order": "none"}, "notes_on_the_results": {"notes": ["Within 1.5 eV of the Fermi level the density of states, per eV and atom and averaged over about 0.1 eV, is highest (0.39) at +1.05 eV. Within 1.5 eV of the Fermi level it is lowest (0.25) at +1.45 eV."]}, "run_times": {"this_property": ["Our DFT code, r²SCAN single point with density of states, 2 runs (32 atoms, 80 k-points, 504-point k-mesh for the density of states): 4.2 to 5.2 min each on 16 vCPUs (Intel Xeon).", "Of these, the runs added for the analysis of the shells (methods run: r²SCAN) used 84 vCPU-minutes.", "Of these, the runs added for the analysis of the Fermi level (methods run: r²SCAN) used 66 vCPU-minutes.", "A calculation may also rest on runs that weren't added for it."]}}